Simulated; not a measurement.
{"material": "Pna2₁ BeSiN₂(120) on P6₃/mmc BaAgP(10-12)", "family": "junctions of semiconductors and insulators", "design": {"substrate": "BaAgP", "film": "BeSiN2", "fit": 1}, "method": "One abrupt interface between two stoichiometric slabs in vacuum, at 0 K, with the film strained to the substrate. Indices are on the axes of each space group's standard setting. Each crystal was relaxed beforehand in r²SCAN+rVV10 in VASP. The learned potential PET-MAD ranked its faces and endings, and with D3 chose the arrangement, and but for magnetic metals and some other magnets set the film's thinning and inner displacements and each slab's far face, which DFT holds as they are. r²SCAN+rVV10 in our DFT code (PAW, 480 eV, dipole correction) relaxed up to 6 Å on each side of the interface, and the same atoms of each slab alone, for up to three pairs of endings. The values are those of the pair with the highest work of separation less the cost of its two cuts, which is the potential's less what the bare slabs gain in DFT. Band edges are those of the unstrained bulk crystals in HSE06, plus any spin–orbit shift from r²SCAN in VASP, lined up by the atoms' potentials in each slab's middle, and followed to the interface along any field there.", "check_against_measurements": {"summary": "The valence offsets were compared with published measurements on 103 pairs, whatever face was measured, and the conduction offsets on 40, many of them derived from measured gaps. They were 0.91 and 0.93 eV off (root mean square). Half of the valence offsets were within 0.38 eV, but 19 missed by over 1 eV, and the worst by 3.9 eV. Sorted afterwards, those with a face that is said to be made neutral by a partly filled plane, or with a warning of a field, did no better than predicting no change, and those with a gap of over 6 eV were about 1.2 eV off. The work and the dipole are unchecked. About a fifth of the library was added after this comparison: most of its magnets, ordered alloys and semimetals, every crystal of over 24 atoms, and those with Pr, Nd or a noble gas.", "properties": {"valence offset": {"bar": "missed, with a mean error in a change of 0.92 eV, against a bar of 0.35 and 1.76 for predicting no change", "least_change_taken_as_resolved": "0.95 eV"}, "conduction offset": {"bar": "missed, with a mean error in a change of 0.70 eV, against a bar of 0.35 and 1.42 for predicting no change", "least_change_taken_as_resolved": "0.95 eV"}}}, "warnings": ["Nothing tests how far the two crystals would react in time, or whether this interface could be grown. Other faces, endings or oxygen contents can give very different values."], "caution": "Some of these results are doubtful; see the notes after them.", "substrate": {"formula": "BaAgP", "space_group": "P6_3/mmc", "lattice_lengths_A": [4.484, 4.484, 8.865], "face": "(10-12)", "cells_in_the_ending": 1, "outer_planes_before_relaxing": "AgP, Ba₂ at 0.5 Å, AgP at 1.0 Å, AgP at 2.9 Å", "on_the_relaxed_bare_face": "each element's outermost atom lies at a depth of 0.0 Å for Ag, 0.0 Å for Ba and 0.1 Å for P", "hse06_gap_eV": 0.73, "r2scan_rvv10_gap_without_spin_orbit_coupling_eV": 0.39, "spin_orbit_coupling_included": true, "bare_ionisation_energy_eV": 3.18, "bare_electron_affinity_eV": 2.44}, "film": {"formula": "BeSiN2", "space_group": "Pna2_1", "lattice_lengths_A": [4.969, 5.739, 4.672], "face": "(120)", "cells_in_the_ending": 1, "outer_planes_before_relaxing": "Be₂Si₂N₄, Be₂Si₂N₄ at 0.9 Å, Be₂Si₂N₄ at 2.5 Å", "on_the_relaxed_bare_face": "each element's outermost atom lies at a depth of 0.0 Å for N, 0.3 Å for Si and 0.3 Å for Be", "note": "The lattice lengths are the unstrained crystal's, and the bare levels the strained film's.", "hse06_gap_eV": 6.5, "r2scan_rvv10_gap_without_spin_orbit_coupling_eV": 5.76, "spin_orbit_coupling_included": false, "bare_ionisation_energy_eV": 7.54, "bare_electron_affinity_eV": 1.03}, "fit": "1 cell of BeSiN₂(120) on 1 of BaAgP(10-12), with [001] along [1-210], in 52.8 Å² and 160 atoms; the film is strained by +2.7% and −4.0% in the plane and +0.2% along its normal", "values": {"valence_offset_eV": -2.71, "conduction_offset_eV": 3.05, "work_of_separation_J_per_m2": 1.83, "shortest_distance_across_A": 2.28, "interface_dipole_eV": 1.65, "alignment": "straddling (type I), with the lower conduction edge in BaAgP and the higher valence edge in BaAgP"}, "standard_errors": {}, "definitions": {"valence_offset_eV": "The film's valence edge less the substrate's.", "conduction_offset_eV": "The film's conduction edge less the substrate's.", "work_of_separation_J_per_m2": "The energy to part the interface into two relaxed slabs, with the film still strained.", "shortest_distance_across_A": "The shortest distance between an atom of the substrate and one of the film.", "interface_dipole_eV": "How far joining raises the film's levels against the substrate's, from where a common vacuum level puts them."}, "search": ["the learned potential PET-MAD, with D3's dispersion, relaxed 32 placings, and has a work of separation of 1.90 J/m² for this one", "BaAgP ends, before relaxing and in one cell of its face, in AgP, Ba₂ at 0.5 Å, AgP at 1.0 Å, AgP at 2.9 Å", "BeSiN₂ ends, before relaxing and in one cell of its face, in Be₂Si₂N₄, Be₂Si₂N₄ at 0.9 Å, Be₂Si₂N₄ at 2.5 Å"], "other_endings": [], "bonding": "shortest distance across 2.28 Å (N–Ag, the film's atom first); contacts within 1.17 times their covalent radii and 0.7 Å of both atoms' shortest: N–Ag 1.9 per nm² at 2.28 Å, Si–P 1.9 per nm² at 2.29 Å, Be–Ag 1.9 per nm² at 2.72 Å, N–Ba 7.6 per nm² at 2.76–3.24 Å, Be–Ba 5.7 per nm² at 3.07–3.13 Å, Si–Ba 1.9 per nm² at 3.79 Å", "structure": {"cell_A": [[4.484, 0.0, 0.0], [0.0, 11.785, 0.0], [0.0, 0.0, 51.84]], "symbols": "Ag P Ba Ba Ag P Ag P Ba Ba Ag P Ag P Ba Ba Ag P Ag P Ba Ba Ag P Ag P Ba Ba Ag P Ag P Ba Ba Ag P Ag P Ba Ba Ag P Ag P Ba Ba Ag P N N Be Be Si Si N N N N Si Si Be Be N N N N Be Be Si Si N N N N Si Si Be Be N N N N Be Be Si Si N N N N Si Si Be Be N N N N Be Be Si Si N N N Si N Si Be Be N N N N Be Be Si Si N N N Si N Si Be Be N N N N Be Be Si Si N N N Si N Si Be Be N N N N Be Be Si Si N N N Si N Si Be Be N N", "substrate_atoms": 48, "positions_from_the_learned_potential_A": [[2.24, 2.5, 6.58], [0.0, 8.08, 6.56], [2.24, 5.83, 6.59], [4.48, 11.4, 6.87], [2.25, 9.01, 7.23], [0.0, 3.05, 7.23], [0.0, 4.91, 9.13], [2.24, 10.85, 9.17], [4.48, 8.24, 9.74], [2.24, 2.37, 9.79], [0.0, 11.63, 10.21], [2.24, 5.68, 10.17], [2.24, 7.4, 12.16], [4.48, 1.51, 12.16], [2.24, 10.78, 12.64], [0.0, 4.88, 12.64], [2.24, 2.36, 13.13], [0.0, 8.26, 13.13], [4.48, 9.96, 15.08], [2.24, 4.07, 15.08], [0.0, 1.55, 15.56], [2.24, 7.44, 15.56], [0.0, 4.92, 16.05], [2.24, 10.82, 16.05], [2.24, 0.74, 18.0], [4.48, 6.63, 18.0], [2.24, 4.11, 18.48], [0.0, 10.0, 18.48], [2.24, 7.48, 18.97], [0.0, 1.59, 18.97], [4.48, 3.3, 20.92], [2.24, 9.19, 20.92], [0.0, 6.67, 21.4], [2.24, 0.78, 21.4], [0.0, 10.04, 21.89], [2.24, 4.15, 21.89], [2.24, 5.82, 23.86], [4.48, 0.04, 23.75], [2.24, 9.22, 24.25], [4.47, 3.3, 24.35], [2.23, 0.77, 24.86], [4.47, 6.66, 24.85], [0.01, 8.45, 26.75], [2.26, 2.34, 27.0], [4.43, 11.78, 27.25], [2.12, 5.98, 27.26], [4.45, 3.29, 27.61], [2.28, 9.53, 27.27], [2.54, 8.8, 45.28], [2.61, 5.84, 45.23], [4.14, 5.84, 44.99], [4.18, 2.93, 44.95], [4.18, 11.73, 44.95], [4.13, 8.75, 45.0], [2.57, 11.78, 45.21], [2.62, 2.92, 45.16], [0.37, 10.25, 44.53], [0.36, 1.42, 44.49], [2.09, 4.43, 44.5], [2.09, 1.49, 44.46], [2.05, 10.22, 44.56], [2.03, 7.27, 44.68], [0.34, 7.32, 44.42], [0.35, 4.36, 44.39], [2.57, 4.38, 42.76], [2.58, 1.4, 42.77], [4.27, 1.46, 42.67], [4.28, 10.24, 42.65], [4.3, 7.29, 42.73], [4.29, 4.38, 42.72], [2.6, 7.35, 42.7], [2.59, 10.27, 42.72], [0.35, 5.84, 41.95], [0.35, 8.77, 41.96], [2.08, 11.74, 41.95], [2.08, 8.8, 41.94], [2.06, 5.84, 41.93], [2.05, 2.92, 41.93], [0.34, 2.92, 41.93], [0.35, 11.73, 41.93], [2.58, 11.76, 40.29], [2.58, 8.78, 40.27], [4.29, 8.81, 40.28], [4.29, 5.86, 40.28], [4.31, 2.89, 40.27], [4.31, 11.74, 40.26], [2.58, 2.95, 40.25], [2.58, 5.86, 40.24], [0.34, 1.43, 39.47], [0.35, 4.34, 39.46], [2.07, 7.34, 39.45], [2.07, 4.4, 39.45], [2.05, 1.44, 39.44], [2.06, 10.26, 39.44], [0.35, 10.3, 39.44], [0.34, 7.32, 39.43], [2.58, 7.34, 37.8], [2.58, 4.36, 37.79], [4.29, 4.39, 37.79], [4.29, 1.44, 37.79], [4.31, 7.32, 37.77], [4.31, 10.26, 37.78], [2.58, 10.31, 37.76], [2.58, 1.44, 37.75], [0.34, 8.8, 36.98], [2.07, 2.92, 36.96], [0.35, 11.71, 36.97], [2.07, 11.77, 36.96], [2.05, 8.8, 36.95], [2.06, 5.84, 36.95], [0.35, 5.88, 36.95], [0.34, 2.9, 36.94], [2.58, 2.92, 35.31], [2.58, 11.72, 35.3], [4.29, 11.76, 35.3], [4.29, 8.8, 35.3], [4.31, 2.9, 35.28], [4.31, 5.84, 35.29], [2.58, 5.89, 35.27], [2.58, 8.81, 35.26], [0.34, 4.38, 34.49], [2.07, 10.28, 34.47], [0.35, 7.29, 34.48], [2.07, 7.35, 34.47], [2.05, 4.38, 34.46], [2.06, 1.42, 34.46], [0.35, 1.46, 34.46], [0.34, 10.26, 34.45], [2.59, 10.31, 32.81], [2.59, 7.31, 32.81], [4.31, 7.35, 32.82], [4.31, 4.37, 32.82], [4.32, 10.28, 32.79], [4.32, 1.42, 32.8], [2.6, 1.45, 32.78], [2.59, 4.37, 32.78], [0.34, 11.75, 32.0], [2.07, 5.85, 32.06], [0.35, 2.88, 32.02], [2.07, 2.9, 32.0], [2.04, 11.76, 31.95], [2.05, 8.84, 32.03], [0.34, 8.82, 32.0], [0.35, 5.84, 31.98], [2.6, 5.88, 30.35], [2.6, 2.91, 30.33], [4.31, 2.9, 30.27], [4.31, 0.01, 30.29], [4.34, 5.85, 30.29], [4.32, 8.81, 30.32], [2.6, 8.84, 30.36], [2.6, 11.77, 30.06], [0.39, 7.34, 29.58], [1.99, 1.52, 29.43], [0.34, 10.27, 29.59], [2.03, 10.22, 29.43], [1.95, 7.4, 29.99], [1.93, 4.36, 29.9], [0.4, 4.46, 29.49], [0.32, 1.45, 29.51]], "relaxed_positions_A": [[2.24, 2.5, 6.58], [0.0, 8.08, 6.56], [2.24, 5.83, 6.59], [4.48, 11.4, 6.87], [2.25, 9.01, 7.23], [0.0, 3.05, 7.23], [0.0, 4.91, 9.13], [2.24, 10.85, 9.17], [4.48, 8.24, 9.74], [2.24, 2.37, 9.79], [0.0, 11.63, 10.21], [2.24, 5.68, 10.17], [2.24, 7.4, 12.16], [4.48, 1.51, 12.16], [2.24, 10.78, 12.64], [0.0, 4.88, 12.64], [2.24, 2.36, 13.13], [0.0, 8.26, 13.13], [4.48, 9.96, 15.08], [2.24, 4.07, 15.08], [0.0, 1.55, 15.56], [2.24, 7.44, 15.56], [0.0, 4.92, 16.05], [2.24, 10.82, 16.05], [2.24, 0.74, 18.0], [4.48, 6.63, 18.0], [2.24, 4.11, 18.48], [0.0, 10.0, 18.48], [2.24, 7.48, 18.97], [0.0, 1.59, 18.97], [4.48, 3.3, 20.92], [2.24, 9.19, 20.92], [0.0, 6.67, 21.4], [2.24, 0.78, 21.4], [0.0, 10.04, 21.89], [2.24, 4.15, 21.89], [2.23, 5.8, 23.86], [4.48, 0.02, 23.78], [2.24, 9.21, 24.25], [4.48, 3.27, 24.34], [2.23, 0.75, 24.86], [4.47, 6.62, 24.87], [0.02, 8.44, 26.73], [2.26, 2.36, 27.04], [4.44, 11.78, 27.25], [2.14, 5.99, 27.24], [4.45, 3.3, 27.62], [2.28, 9.52, 27.29], [2.54, 8.8, 45.33], [2.61, 5.84, 45.28], [4.14, 5.84, 45.04], [4.18, 2.94, 45.0], [4.19, 11.73, 45.0], [4.13, 8.76, 45.05], [2.58, 11.78, 45.25], [2.62, 2.92, 45.21], [0.37, 10.25, 44.58], [0.36, 1.42, 44.53], [2.09, 4.44, 44.55], [2.09, 1.49, 44.51], [2.05, 10.23, 44.61], [2.04, 7.27, 44.73], [0.34, 7.33, 44.46], [0.35, 4.37, 44.44], [2.58, 4.39, 42.8], [2.58, 1.41, 42.81], [4.28, 1.47, 42.72], [4.28, 10.25, 42.69], [4.3, 7.29, 42.77], [4.29, 4.38, 42.77], [2.6, 7.36, 42.74], [2.59, 10.27, 42.77], [0.35, 5.85, 41.99], [0.36, 8.77, 42.0], [2.08, 11.75, 41.99], [2.08, 8.8, 41.98], [2.06, 5.85, 41.98], [2.06, 2.93, 41.98], [0.34, 2.93, 41.97], [0.35, 11.73, 41.97], [2.58, 11.77, 40.33], [2.58, 8.78, 40.32], [4.29, 8.82, 40.32], [4.29, 5.86, 40.33], [4.31, 2.9, 40.32], [4.31, 11.75, 40.31], [2.58, 2.95, 40.3], [2.58, 5.87, 40.29], [0.34, 1.44, 39.52], [0.35, 4.35, 39.51], [2.07, 7.34, 39.5], [2.07, 4.41, 39.49], [2.05, 1.44, 39.48], [2.06, 10.27, 39.48], [0.35, 10.31, 39.48], [0.35, 7.32, 39.47], [2.58, 7.35, 37.84], [2.58, 4.36, 37.83], [4.29, 4.4, 37.83], [4.29, 1.44, 37.84], [4.31, 7.33, 37.82], [4.31, 10.26, 37.83], [2.58, 10.32, 37.81], [2.58, 1.45, 37.8], [0.34, 8.8, 37.03], [2.07, 2.92, 37.01], [0.35, 11.71, 37.02], [2.07, 11.77, 37.0], [2.05, 8.81, 36.99], [2.06, 5.85, 36.99], [0.35, 5.89, 37.0], [0.35, 2.9, 36.98], [2.58, 2.93, 35.35], [2.58, 11.73, 35.34], [4.29, 11.77, 35.35], [4.29, 8.81, 35.35], [4.31, 2.91, 35.33], [4.31, 5.84, 35.34], [2.58, 5.9, 35.32], [2.58, 8.81, 35.31], [0.34, 4.38, 34.54], [2.07, 10.29, 34.52], [0.35, 7.3, 34.53], [2.07, 7.36, 34.51], [2.05, 4.39, 34.5], [2.06, 1.43, 34.5], [0.35, 1.47, 34.51], [0.35, 10.27, 34.49], [2.59, 10.31, 32.85], [2.59, 7.32, 32.86], [4.31, 7.35, 32.85], [4.31, 4.38, 32.86], [4.32, 10.29, 32.83], [4.32, 1.43, 32.84], [2.59, 1.45, 32.82], [2.59, 4.38, 32.82], [0.34, 11.76, 32.05], [2.07, 5.86, 32.09], [0.35, 2.89, 32.06], [2.07, 2.91, 32.04], [2.04, 11.76, 31.96], [2.05, 8.84, 32.06], [0.34, 8.82, 32.04], [0.35, 5.85, 32.02], [2.6, 5.89, 30.39], [2.6, 2.92, 30.37], [4.31, 2.91, 30.3], [4.3, 0.02, 30.32], [4.35, 5.85, 30.32], [4.32, 8.82, 30.34], [2.6, 8.85, 30.4], [2.6, 11.77, 30.11], [0.39, 7.34, 29.61], [1.99, 1.53, 29.46], [0.34, 10.28, 29.63], [2.03, 10.23, 29.45], [1.95, 7.41, 29.98], [1.94, 4.36, 29.9], [0.4, 4.45, 29.54], [0.32, 1.46, 29.56]], "largest_force_eV_per_A": 0.06}, "notes_on_the_results": {"warnings": ["Alone, the slab of BeSiN₂ has states deep in its gap, as a face that isn't fully reconstructed does. Its bare levels, the dipole and the work may therefore be far from a real surface's, and so may the line-up where the crystals hardly bond."]}, "run_times": ["structure search with the learned potential PET-MAD and D3 (160 atoms): 785 s on 16 vCPUs (AMD EPYC).", "r²SCAN+rVV10 potentials and edges of a bulk crystal in our DFT code, 2 runs (6 to 16 atoms): 6 to 8 s each on 16 vCPUs (AMD EPYC).", "HSE06 band edges of a bulk crystal in our DFT code, 2 runs (6 to 16 atoms): 7 to 8 s each on 16 vCPUs (AMD EPYC).", "r²SCAN+rVV10 relaxation of a slab in our DFT code, 3 runs (48 to 160 atoms): 46 to 467 s each on 16 vCPUs (AMD EPYC, Intel Xeon).", "r²SCAN+rVV10 single point of a slab in our DFT code, 3 runs (48 to 160 atoms): 29 to 444 s each on 16 vCPUs (AMD EPYC, Intel Xeon)."]}